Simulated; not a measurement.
{"subject": "Segregation of B to the Σ5 (001) twist boundary of Mo (bcc)", "series": ["Guests at the Σ5 (001) twist boundary of Mo (bcc), in which the guest changes", "B at the grain boundaries of Mo (bcc), in which the boundary changes", "B at the Σ5 (001) twist boundary of bcc metals, in which the host changes"], "method": "Plane-wave PAW r²SCAN, at a cutoff of 450 eV, with no spin–orbit coupling, zero-point energy or entropy. The periodic cell has 164 sites and one guest for every 0.99 nm² of the boundary, 10.0 Å from its images. Its size is fixed, and its second boundary, whose atoms are held, is 13.1 Å away. The learned potential PET-MAD proposed forms at the boundary from 76 starts. r²SCAN relaxed 7 of those forms, mostly the likeliest to be lowest. The perfect crystal, in a cell of 128 sites, was searched likewise. The starts had the guest both on sites and in holes, and an atom that it replaces goes to the perfect crystal. The boundary has more symmetry than the whole cell, so some of the forms that were relaxed may be near copies. Only the lowest of any that match is listed. A guest beside a vacancy wasn't tried, and a large one may lie lower there. Relaxations ran to 0.015 eV/Å, looser than the program's default, on 4 k-points with a Gaussian smearing of 0.25 eV. Each energy is a single point on 22 k-points, at a smearing of 0.15 eV, with a search for lower electronic states, extrapolated to no smearing. In those the program solves a few k-points and interpolates to the rest, which isn't its default, and the search's trials take a coarser mesh. The other cells' meshes are about as dense. The other methods are such single points on r²SCAN's lowest structures, scaled to their own volume of Mo: PBEsol (300 eV, lengths × 0.9932) and RPBE (300 eV, lengths × 1.008). Neighbours are an element's atoms up to 1.25 times as far as its nearest. A segregation energy is a form's energy less that of the guest's lowest form in the perfect crystal, so a negative one means that the boundary binds it. Whether the guest would dissolve or precipitate isn't tested.", "known_errors": "In our tests on 14 cases in metals, twice the area moved the lowest segregation energy by 0.04 eV on average (6% of the mean size, and at most 0.20 eV), and the change in the work of separation by 0.05 eV on average (5% of the mean size, and at most 0.39 eV). Harder searches on other potentials found a form over 0.05 eV lower, in the bulk or at the boundary, in none of 40 random cases, and on the faces in 1 of 40.", "lab_check": "This sort missed its lab check, of segregation energies in metals. Differences between guests' enthalpies in one metal were off by 0.43 eV, or 139% of their measured size. The median of three of our higher-energy boundaries stood for a polycrystal. Ours is the lowest site's energy at 0 K, while a measurement is made hot, and averages over many sites.", "clean_boundary": {"method": "r²SCAN", "crystal": "bcc", "sigma": 5, "disorientation_deg": 36.87, "energy_J_m2": 2.285, "excess_volume_A": 0.18, "work_of_separation_J_m2": 4.71, "roomiest_hole_radius_A": 2.09, "roomiest_hole_radius_in_the_bulk_A": 1.76, "repeat_in_coincidence_cells": 1, "found_by": "A search of 1,030 trials on interatomic potentials, ranked by the learned PET-MAD, varied the grains' slide, the boundary's number of atoms and its repeat, at the crystal's composition. r²SCAN relaxed the lowest candidates, and this is the lowest of those that ended soundly, or the simplest that ties with it. Another form lies within 3% of its energy."}, "in_the_perfect_crystal": [{"form": "interstitial", "r²SCAN": {"nearest_site_of_the_clean_cell_A": 1.58, "guest_to_neighbours_A": {"Mo": [1.98, 1.98, 2.2, 2.2, 2.21, 2.21]}, "guest_Voronoi_volume_A3": 9.6, "largest_move_of_the_host_A": 0.41, "guest_Bader_charge_e": -1.09}}, {"form": "in place of Mo", "r²SCAN": {"site_without_the_guest": {"neighbours": "14 Mo at a mean 2.91 Å", "Voronoi_volume_A3": 15.6}, "guest_off_that_site_A": 0.5, "guest_to_neighbours_A": {"Mo": [2.45, 2.45, 2.45, 2.46, 2.62, 3.02, 3.02, 3.03, 3.03]}, "guest_Voronoi_volume_A3": 14.9, "largest_move_of_the_host_A": 0.05, "guest_Bader_charge_e": -0.77, "above_the_lowest_eV": 0.35}}], "at_the_boundary": [{"form": "interstitial, 0.3 Å from the plane", "r²SCAN": {"nearest_site_of_the_clean_cell_A": 1.84, "guest_to_neighbours_A": {"Mo": [2.19, 2.19, 2.23, 2.24, 2.27, 2.31, 2.31]}, "guest_Voronoi_volume_A3": 10.6, "largest_move_of_the_host_A": 0.38, "guest_Bader_charge_e": -1.08, "segregation_energy_eV": -3.45}}, {"form": "interstitial, 1.3 Å from the plane", "r²SCAN": {"nearest_site_of_the_clean_cell_A": 2.07, "guest_to_neighbours_A": {"Mo": [2.18, 2.18, 2.24, 2.24, 2.25, 2.33, 2.34]}, "guest_Voronoi_volume_A3": 10.5, "largest_move_of_the_host_A": 0.13, "guest_Bader_charge_e": -1.09, "segregation_energy_eV": -3.01}}, {"form": "in place of Mo, 0.8 Å from the plane", "r²SCAN": {"site_without_the_guest": {"neighbours": "10 Mo at a mean 2.78 Å", "Voronoi_volume_A3": 15.8}, "guest_off_that_site_A": 0.64, "guest_to_neighbours_A": {"Mo": [2.34, 2.34, 2.4, 2.42, 2.47, 2.52, 2.53, 2.54, 2.59, 2.61]}, "guest_Voronoi_volume_A3": 11.3, "largest_move_of_the_host_A": 1.36, "guest_Bader_charge_e": -0.98, "segregation_energy_eV": -2.6}}, {"form": "interstitial, 1.3 Å from the plane", "r²SCAN": {"nearest_site_of_the_clean_cell_A": 1.51, "guest_to_neighbours_A": {"Mo": [2.13, 2.18, 2.19, 2.19, 2.27, 2.43, 2.5]}, "guest_Voronoi_volume_A3": 10.8, "largest_move_of_the_host_A": 0.66, "guest_Bader_charge_e": -1.03, "segregation_energy_eV": -2.49}}, {"form": "interstitial, on the plane", "r²SCAN": {"nearest_site_of_the_clean_cell_A": 1.74, "guest_to_neighbours_A": {"Mo": [2.09, 2.09, 2.31, 2.31, 2.33, 2.33, 2.33]}, "guest_Voronoi_volume_A3": 10.7, "largest_move_of_the_host_A": 0.36, "guest_Bader_charge_e": -1.12, "segregation_energy_eV": -2.13}}], "lowest_form": {"segregation_energy_eV": {"r²SCAN": -3.45, "PBEsol": -3.36, "RPBE": -3.17}, "agreement": "The methods agree on the sign. In r²SCAN, PBEsol and RPBE the boundary binds the guest. They span 0.28 eV, or 8% of the largest."}, "cohesion": {"method": "The cell is parted at the weakest cut that was found for the clean boundary (others may be as weak) by 13 Å of vacuum, with a dipole correction, and relaxed. The change in the work of separation is the guest's energy on the faces less that in its lowest form at the boundary (Rice and Wang's measure), so a positive one strengthens it and a negative one embrittles it. This is ideal brittle parting, with no plasticity, and it matters only as far as the guest gathers there. r²SCAN relaxed 3 of the potential's forms on the faces. Places that would also send a loosely bound Mo atom of the face to the perfect crystal aren't counted.", "lab_check": "This sort passed its lab check, of the sign of a guest's effect on cohesion in metals. Most of those measurements are loose, and the size of the change is unchecked.", "doubts": ["Some of these results are doubtful; see the notes after them."], "with_the_guest_in_its_lowest_form_on_or_just_under_either_face": {"form": "added, 0.7 Å beneath the outermost plane of a face, though open to the vacuum", "r²SCAN": {"guest_to_neighbours_A": {"Mo": [2.21, 2.25, 2.26, 2.3, 2.31]}, "largest_move_of_the_host_A": 0.49, "guest_Bader_charge_e": -0.97, "change_in_work_function_eV": 0.09, "segregation_energy_eV": -3.1}, "change_in_work_of_separation_eV_per_guest": {"r²SCAN": 0.35, "PBEsol": 0.36, "RPBE": 0.41}, "at_this_coverage": {"r²SCAN": {"J_m2": 0.06, "percent_of_the_clean_work": 1.2}}, "agreement": "The methods agree on the sign. In r²SCAN, PBEsol and RPBE it raises the work of separation of the boundary. They span 0.06 eV, or 15% of the largest."}, "with_the_guest_left_where_that_cut_finds_it": "the same form", "notes_on_the_results": {"doubts": ["The host's moves on the faces count from a stored cell, which moves by up to 0.5 Å with no guest."]}}, "structure": {"about": "The lowest form at the boundary, relaxed in r²SCAN, in Å, from the guest outwards. The boundary is normal to z.", "cell": [[9.964, 0.0, 0.0], [0.0, 9.964, 0.0], [-1.984, 1.984, 26.197]], "atoms": "B 0.00 0.00 0.00; Mo 1.84 -1.10 0.48; Mo -1.84 1.10 0.49; Mo 0.36 1.41 -1.69; Mo -0.36 -1.42 -1.69; Mo 0.00 0.00 2.27; Mo -1.17 -1.88 0.67; Mo 1.17 1.88 0.67; Mo 1.53 -0.50 -3.18; Mo -1.53 0.50 -3.19; Mo 3.30 0.65 -1.45; Mo -3.30 -0.65 -1.45; Mo -0.57 3.75 -0.13; Mo 0.57 -3.75 -0.12; Mo -3.12 -0.86 2.03; Mo 3.12 0.86 2.02; Mo -1.05 2.92 2.24; Mo 1.06 -2.92 2.24; Mo -2.49 2.51 -1.69; Mo 2.49 -2.51 -1.69; Mo -1.03 -2.00 3.69; Mo 1.04 1.99 3.70; Mo 2.01 -0.99 3.73; Mo -2.00 0.99 3.74; Mo -4.49 1.25 -0.15; Mo 4.49 -1.25 -0.15; Mo -2.49 -2.49 -3.16; Mo 2.49 2.49 -3.16; Mo 0.50 -3.53 -3.13; Mo -0.50 3.53 -3.14; Mo -1.66 -4.30 -1.44; Mo 1.66 4.30 -1.44; Mo -3.71 -3.06 0.67; Mo 3.71 3.06 0.67; Mo -1.84 -4.12 2.01; Mo 1.85 4.12 2.02; Mo -0.49 -1.50 -4.73; Mo 0.49 1.50 -4.74; Mo -3.96 2.09 2.22; Mo 3.97 -2.10 2.22; Mo -3.41 4.04 0.28; Mo 3.42 -4.04 0.28; Mo 0.00 0.00 5.30; Mo -4.50 1.45 -3.11; Mo 4.50 -1.45 -3.12; Mo -3.49 -0.51 -4.68; Mo 3.49 0.51 -4.68; Mo 2.49 -2.49 -4.74; Mo -2.50 2.50 -4.74; Mo 4.58 3.56 -1.65; Mo -4.58 -3.56 -1.65; Mo -3.00 -1.00 5.24; Mo 3.00 0.99 5.24; Mo 1.00 -2.99 5.28; Mo -0.99 2.98 5.29; Mo 3.95 2.98 3.69; Mo -3.95 -2.99 3.69; Mo -4.98 0.00 3.70; Mo 0.00 4.98 3.71; Mo -3.00 4.00 3.70; Mo 3.00 -4.01 3.70; Mo -3.47 4.48 -3.15; Mo 1.50 -0.50 -6.29; Mo 3.47 -4.49 -3.15; Mo -1.50 0.50 -6.30; Mo 1.50 4.47 -4.67; Mo -1.50 -4.47 -4.68; Mo 1.99 3.98 5.24; Mo -1.98 -3.99 5.24; Mo -3.98 1.99 5.28; Mo 3.99 -2.00 5.29; Mo -1.00 -1.99 6.83; Mo 1.00 1.99 6.84; Mo 0.50 -3.50 -6.27; Mo 2.49 2.49 -6.28; Mo -2.50 -2.49 -6.28; Mo -0.50 3.49 -6.28; Mo 2.00 -1.00 6.85; Mo -1.99 0.99 6.86; Mo -4.98 4.98 2.22; Mo 4.49 3.49 -4.72; Mo -4.49 -3.49 -4.72; Mo -4.48 1.49 -6.27; Mo 4.48 -1.50 -6.28; Mo -0.50 -1.50 -7.84; Mo 0.50 1.48 -7.88; Mo 0.01 -0.01 8.45; Mo 3.98 2.99 6.83; Mo -4.98 -0.01 6.84; Mo 0.00 4.97 6.84; Mo -2.99 3.98 6.84; Mo -3.98 -2.99 6.84; Mo -3.49 4.48 -6.28; Mo 3.48 -4.48 -6.29; Mo 3.00 -3.99 6.84; Mo -3.49 -0.50 -7.82; Mo 3.49 0.50 -7.83; Mo 2.49 -2.48 -7.88; Mo -2.50 2.50 -7.88; Mo -4.98 4.98 5.29; Mo -2.99 -1.00 8.39; Mo 2.99 1.00 8.39; Mo 1.00 -3.00 8.40; Mo -1.00 2.99 8.44; Mo -1.49 -4.48 -7.83; Mo 2.00 3.98 8.39; Mo -1.99 -3.99 8.39; Mo -3.98 1.98 8.40; Mo 3.98 -2.00 8.44; Mo 1.49 -0.50 -9.42; Mo -1.49 0.54 -9.43; Mo 1.50 -5.48 -7.82; Mo 4.48 3.49 -7.84; Mo 2.47 2.49 -9.41; Mo 0.52 -3.49 -9.41; Mo -0.51 3.45 -9.42; Mo -2.52 -2.49 -9.41; Mo -1.00 -1.98 9.97; Mo 5.48 -3.50 -7.88; Mo 0.96 1.98 9.98; Mo 2.00 -1.00 9.98; Mo -1.95 1.00 9.99; Mo 4.48 -1.53 -9.42; Mo -4.97 4.97 8.44; Mo 3.49 -4.45 -9.43; Mo 5.50 1.49 -9.40; Mo -0.61 -1.56 -10.89; Mo 0.01 4.95 9.97; Mo -4.98 -0.03 9.97; Mo -2.99 3.98 9.97; Mo 3.99 3.00 9.97; Mo 3.03 -3.99 9.99; Mo -4.02 -3.00 9.99; Mo 0.65 1.34 -11.09; Mo -3.49 -0.50 -10.87; Mo -3.49 -5.48 -9.41; Mo 3.59 0.56 -10.90; Mo 2.34 -2.34 -11.09; Mo 0.16 -0.16 11.65; Mo -2.65 2.64 -11.09; Mo -1.39 -4.42 -10.90; Mo -2.99 -1.00 11.43; Mo 0.94 -3.10 11.46; Mo 3.06 1.09 11.46; Mo -1.14 3.13 11.65; Mo 4.38 3.42 -10.89; Mo -1.92 -3.89 11.46; Mo 1.49 -5.48 -10.87; Mo 2.00 3.98 11.43; Mo -4.05 1.88 11.46; Mo 3.84 -1.85 11.65; Mo -1.56 0.74 -12.43; Mo -0.44 3.24 -12.43; Mo 5.63 -3.64 -11.09; Mo -1.74 0.93 12.99; Mo 0.75 2.04 12.99; Mo -2.57 -2.07 -12.82; Mo 4.54 -1.74 -12.43; Mo 2.41 2.91 -12.82; Mo 0.57 -3.91 -12.82; Mo -4.83 4.82 11.65; Mo 3.42 -4.24 -12.43; Mo -4.23 -2.94 12.99; Mo 5.55 1.07 -12.82; Mo 3.24 5.91 12.99"}, "run_times": ["relaxations with the learned potential PET-MAD, which propose the guest's sites, 3 runs (128 to 164 atoms): 59 to 358 s each on 16 vCPUs (AMD EPYC).", "r²SCAN relaxation, 3 runs (128 to 129 atoms): 170 to 190 s each on 8 vCPUs (AMD EPYC).", "r²SCAN single point, with a search for lower electronic states, in the DFT code, 4 runs (128 to 165 atoms): 340 to 1,972 s each on 16 vCPUs (AMD EPYC, Intel Xeon).", "r²SCAN single point, with a search for lower electronic states, in the DFT code, 3 runs (129 to 165 atoms): 31 to 94 s each on one H100.", "r²SCAN single point, with a search for lower electronic states, in the DFT code, 6 runs (128 to 165 atoms): 36 to 82 s each on one H200.", "PBEsol stresses of the perfect crystal, for its lattice, in the DFT code (1 atoms): 5 s on 16 vCPUs (AMD EPYC).", "PBEsol single point, with a search for lower electronic states, in the DFT code, 4 runs (129 to 165 atoms): 21 to 29 s each on one H200.", "PBEsol single point, with a search for lower electronic states, in the DFT code, 2 runs (128 to 165 atoms): 144 to 708 s each on 16 vCPUs (AMD EPYC).", "RPBE stresses of the perfect crystal, for its lattice, in the DFT code (1 atoms): 4 s on 16 vCPUs (AMD EPYC).", "RPBE single point, with a search for lower electronic states, in the DFT code (129 atoms): 24 s on one H100.", "RPBE single point, with a search for lower electronic states, in the DFT code, 2 runs (128 to 165 atoms): 100 to 806 s each on 16 vCPUs (AMD EPYC).", "r²SCAN relaxation, 17 runs (163 to 165 atoms): 292 to 2,311 s each on 16 vCPUs (AMD EPYC, AMD EPYC 9755, Intel Xeon, Intel Xeon Platinum 8488C).", "RPBE single point, with a search for lower electronic states, in the DFT code, 3 runs (164 to 165 atoms): 22 to 32 s each on one H200.", "r²SCAN relaxation (164 atoms): 37 s on one H200.", "r²SCAN single point, with a search for lower electronic states, in the DFT code, in which at least one calculation stopped for want of memory, 2 runs: 178 to 229 s each on 16 vCPUs (Intel Xeon, Intel Xeon 6975P-C)."]}